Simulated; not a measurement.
{"formula": "Fr3AgF4", "space_group": "Immm", "property": "band gap", "method": {"name": "HSE06, without phonons or spin–orbit coupling, but for the values that name the coupling", "program": "dft", "known_error": "In our tests on 80 compounds of Cu or Ag, HSE06 missed the measured gap by 0.35 eV on average, and was usually too narrow."}, "notes": ["The change that spin–orbit coupling makes to the gap is from HSE06 made self-consistent with it.", "The remaining notes are on the crystal's structure and ground state.", "Nearly all the compounds of Fr from which the hull is built are copies of like elements' compounds, so a missing competing phase is likelier than usual."], "structure": {"cell": {"a": 4.196, "b": 7.012, "c": 14.072}, "sites": [["Fr", "2a", 0, 0, 0], ["Fr", "4j", 0.5, 0, 0.2861], ["Ag", "2c", 0.5, 0.5, 0], ["F", "8l", 0, 0.2378, 0.3845]], "relaxed_in": "r²SCAN", "starting_structure": "a guess, made by putting other elements into another crystal's structure, with its cell estimated from like compounds, by learned potentials and a fit to DFT's volumes"}, "values": {"band_gap_eV": 3.69, "gap_type": "direct", "valence_top_at": "Γ", "conduction_bottom_at": "Γ", "least_direct_gap_eV": 3.69, "band_gap_with_spin_orbit_eV": 3.65, "least_direct_gap_with_spin_orbit_eV": 3.65}, "ground_state": {"method": "r²SCAN", "program": "dft", "energy_above_hull_meV_per_atom": 31, "band_gap_eV": 2.43, "band_gap_with_spin_orbit_eV": 2.4, "magnetic_order": "none"}, "run_times": {"this_property": ["HSE06 single point with band energies (8 atoms, 48 k-points, bands at 3 k-points): 18 s on 16 vCPUs (Intel Xeon).", "HSE06 single point (8 atoms, 16 k-points): 12 s on 16 vCPUs (Intel Xeon).", "HSE06+SOC single point (8 atoms, 16 k-points): 3.1 min on 16 vCPUs (Intel Xeon).", "Together these used 58 vCPU-minutes."]}}